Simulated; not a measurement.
{"formula": "AgTaO2(SeO3)", "space_group": "Pbcm", "property": "orbital make-up of the electronic states", "method": {"name": "r²SCAN, with Löwdin's projections of the states", "program": "our DFT code", "known_error": "In our tests on 61 crystals, our DFT code and VASP agreed within 0.05 eV on a centre and 1 point on a share nine times in ten, but another choice of orbitals often changes a share by 10 to 60% of itself, and typically moves a centre by 0.1 eV, or by 0.3 for an early metal's d and 0.7 for a metal's p."}, "notes": ["Our DFT code projects the states on free atoms' orbitals, made orthogonal by Löwdin's method, and our own script averages over energy, so counts and shares are approximate.", "A shell's centre is the mean energy of the middle 80% of its filled states, over all its element's atoms, and its marks are the means around their 10% and 90% points. Its count includes its share of the bonds, so a formally empty shell has one too.", "What a shell has below the lowest energy that is counted, as in the 2s bands of N, O and F, is left out, so its count can be short.", "Energies are from the valence-band top, and states are counted down to −12 eV. A shell may have gaps between its marks, so its centre is a mean and needn't be a level. Weight in a distant band can pull a mark far out, and the centre too.", "The shares of the highest filled and the lowest empty state are means over any states that are degenerate with them. Those within 0.3 eV can differ, since a flatter band nearby can outweigh that state.", "The rest of the states lies in shells that aren't named, such as most elements' outer s, or in no orbital, as between the atoms. Most metals' empty p shells aren't projected on, so their neighbours' counts and shares take in part of that weight.", "These states are calculated without spin–orbit coupling, which would split Se 4p and Ta 5d.", "The remaining notes are on the crystal's structure and ground state.", "r²SCAN puts Cu's and Ag's filled d levels too high, so such a compound's gap is typically 0.8 to 1.5 eV too narrow, and can close."], "structure": {"cell": {"a": 3.862, "b": 21.504, "c": 5.514}, "sites": [["Ag", "4d", 0.0365, 0.0247, 0.25], ["Ta", "4d", 0.0854, 0.1891, 0.25], ["Se", "4d", 0.3907, 0.3883, 0.25], ["O", "4c", 0.1088, 0.25, 0], ["O", "4d", 0.4546, 0.4651, 0.25], ["O", "4d", 0.3981, 0.6776, 0.25], ["O", "8e", 0.0983, 0.1165, 0.5103]], "relaxed_in": "r²SCAN", "starting_structure": "a guess, made by putting other elements into another crystal's structure, and relaxing or resizing it with learned potentials"}, "values": {"filled_shells": {"Ag 4d": {"electrons_per_atom": 9.9, "centre_eV": -1.52, "lower_mark_eV": -3.2, "upper_mark_eV": -0.5}, "Ta 5d": {"electrons_per_atom": 2.3, "centre_eV": -4.52, "lower_mark_eV": -6.5, "upper_mark_eV": -2.6}, "Se 4p": {"electrons_per_atom": 2.1, "centre_eV": -5.4, "lower_mark_eV": -6.9, "upper_mark_eV": -1.6}, "O 2p": {"electrons_per_atom": 4.9, "centre_eV": -3.35, "lower_mark_eV": -6.4, "upper_mark_eV": -1.1}}, "shares_within_0.3_eV_of_the_valence_band_top_percent": {"Ag 4d": 54, "O 2p": 40, "Se 4p": 1, "the rest": 5}, "shares_within_0.3_eV_of_the_conduction_band_bottom_percent": {"Ta 5d": 82, "O 2p": 6, "Se 4p": 5, "Ag 4d": 1, "the rest": 7}, "shares_of_the_highest_filled_state_percent": {"Ag 4d": 52, "O 2p": 43, "Se 4p": 1, "the rest": 4}, "shares_of_the_lowest_empty_state_percent": {"Ta 5d": 76, "Se 4p": 4, "O 2p": 2, "Ag 4d": 1, "the rest": 16}}, "ground_state": {"method": "r²SCAN", "program": "our DFT code", "energy_above_hull_meV_per_atom": 0, "magnetic_order": "none"}, "run_times": {"this_property": ["Our DFT code, r²SCAN single point with density of states (32 atoms, 105 k-points, 420-point k-mesh for the density of states): 54 s on 16 vCPUs (AMD EPYC)."]}}